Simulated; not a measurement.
{"formula": "BiIn2S4", "space_group": "P4/nnc", "property": "band gap", "method": {"name": "HSE06, without phonons or spin–orbit coupling, but for the values that name the coupling", "program": "dft", "known_error": "In our tests on 56 compounds of Tl, Pb or Bi, HSE06 without spin–orbit coupling missed the measured gap by 0.5 eV on average, and was usually too wide."}, "notes": ["HSE06's band edges were sought on its k-mesh, at points where the ground state's bands lie at or near their edges, and where its own levels pointed to a narrower gap. So a place that symmetry doesn't fix is usually taken from those bands, and is only rough.", "The change that spin–orbit coupling makes to the gap is from HSE06 made self-consistent with it.", "In our tests on 16 gaps under 4 eV, HSE06 with the coupling was 0.2 eV narrower than measured on average, and it can be 1 eV narrower in an ionic crystal.", "Coordinates of k are in the reciprocal axes of the conventional cell."], "structure": {"origin_choice": 2, "cell": {"a": 7.565, "c": 13.199}, "sites": [["Bi", "4e", 0.25, 0.25, 0.1284], ["In", "4c", 0.25, 0.75, 0.75], ["In", "4d", 0.25, 0.75, 0], ["S", "16k", 0.0797, 0.5724, 0.6256]], "relaxed_in": "r²SCAN+rVV10", "starting_structure": "a guess, made by putting other elements into another crystal's structure, and relaxing or resizing it with learned potentials"}, "values": {"band_gap_eV": 2.7, "gap_type": "indirect", "valence_top_at": "A", "conduction_bottom_at": "near k = (0.18, 0.18, 0)", "least_direct_gap_eV": 2.95, "least_direct_gap_at": "A", "band_gap_with_spin_orbit_eV": 2.12, "least_direct_gap_with_spin_orbit_eV": 2.34}, "ground_state": {"method": "r²SCAN+rVV10", "program": "dft", "energy_above_hull_meV_per_atom": 41, "band_gap_eV": 2.29, "band_gap_with_spin_orbit_eV": 1.78, "magnetic_order": "none"}, "run_times": {"this_property": ["HSE06 single point with band energies (28 atoms, 18 k-points, bands at 2 k-points): 35 s on 32 vCPUs (AMD EPYC).", "HSE06 single point with band energies (28 atoms, 8 k-points, bands at 2 k-points): 45 s on 16 vCPUs (AMD EPYC).", "HSE06+SOC single point with band energies (28 atoms, 8 k-points, bands at 2 k-points): 13 min on 8 vCPUs (AMD EPYC).", "Together these used 2.3 vCPU-hours."]}}